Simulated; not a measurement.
{"series": "Paramagnetic pairs with Mg on a site of Ga in zinc-blende GaAs, at the charge 0", "what_changes": "its partner (a small v is a vacancy)", "about": "These values are gathered from the members' own records, and the series may have further members that aren't given here. A pair of members is compared in the methods that have both. The methods disagree on it if two put it in opposite orders, each by more than any stated margin, and it's otherwise too close to tell if one is within that margin. Signs are counted likewise. A percentage is null where the mean size is within the margin. Agreement between methods doesn't show that they're right.", "quantities": [{"quantity": "the principal hyperfine coupling of ⁷⁵As, for the shell and along the axis where it's largest in HSE06, in MHz", "methods_and_checks": ["These are calculated by DFT in VASP, in HSE06, a dielectric-dependent PBE0, r²SCAN and PBEsol, all at HSE06's static structure, with no spin–orbit coupling. Even in the hybrids, a small isotropic part can be off by tens of per cent or more for that reason, as each record's tests on radicals show. Each cell has one k-point. For the same spin density a coupling goes as 1/S. Against measured couplings, HSE06's median error in size was 7% for nuclei other than transition-metal guests' own, which passed our check, and 39% for those, which missed it: d³ and d⁵ ions were too small, and the d⁷ and d⁸ ions of Co, Ni and Cu too large."], "members": [{"member": "As_Ga, S = 1/2", "note": "perhaps not the lowest state", "HSE06": 2757.0, "DD-PBE0": 2492.0, "r²SCAN": 2638.0, "PBEsol": 2253.0}, {"member": "Ga_As, S = 1/2", "note": "its one k-point may be rough; its spin is spread widely; perhaps not the lowest state. In PBEsol this coupling differs between the one k-point and a mesh by 23% of the larger.", "HSE06": 62.5, "DD-PBE0": 54.8, "r²SCAN": 67.6, "PBEsol": 52.3}], "agreement": {"margin": 1.0, "all methods": {"on_each_member's_sign": {"agree": 2, "disagree": 0}, "on_each_pair's_order": {"agree": 1, "disagree": 0}}, "DD-PBE0 against HSE06": {"on_each_member's_sign": {"agree": 2, "disagree": 0}, "on_each_pair's_order": {"agree": 1, "disagree": 0}, "mean_difference": -136.0, "mean_absolute_difference_as_percent_of_the_mean_size": 9.7, "mean_absolute_difference_in_changes_between_members_as_percent_of_their_mean_size": 9.5}, "r²SCAN against HSE06": {"on_each_member's_sign": {"agree": 2, "disagree": 0}, "on_each_pair's_order": {"agree": 1, "disagree": 0}, "mean_difference": -57.0, "mean_absolute_difference_as_percent_of_the_mean_size": 4.4, "mean_absolute_difference_in_changes_between_members_as_percent_of_their_mean_size": 4.6}, "PBEsol against HSE06": {"on_each_member's_sign": {"agree": 2, "disagree": 0}, "on_each_pair's_order": {"agree": 1, "disagree": 0}, "mean_difference": -257.0, "mean_absolute_difference_as_percent_of_the_mean_size": 18.2, "mean_absolute_difference_in_changes_between_members_as_percent_of_their_mean_size": 18.3}}}, {"quantity": "the principal hyperfine coupling of ⁶⁹Ga, for the shell and along the axis where it's largest in HSE06, in MHz", "methods_and_checks": ["These are calculated by DFT in VASP, in HSE06, a dielectric-dependent PBE0, r²SCAN and PBEsol, all at HSE06's static structure, with no spin–orbit coupling. Even in the hybrids, a small isotropic part can be off by tens of per cent or more for that reason, as each record's tests on radicals show. Each cell has one k-point. For the same spin density a coupling goes as 1/S. Against measured couplings, HSE06's median error in size was 7% for nuclei other than transition-metal guests' own, which passed our check, and 39% for those, which missed it: d³ and d⁵ ions were too small, and the d⁷ and d⁸ ions of Co, Ni and Cu too large."], "members": [{"member": "As_Ga, S = 1/2", "note": "perhaps not the lowest state. In PBEsol this coupling differs between the one k-point and a mesh by 29% of the larger.", "HSE06": 42.4, "DD-PBE0": 46.7, "r²SCAN": 45.1, "PBEsol": 52.3}, {"member": "Ga_As, S = 1/2", "note": "its one k-point may be rough; its spin is spread widely; perhaps not the lowest state. In PBEsol this coupling differs between the one k-point and a mesh by 18% of the larger.", "HSE06": 208.0, "DD-PBE0": 182.0, "PBEsol": 169.0}]}]}